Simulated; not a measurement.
{"formula": "Ca2PtSn", "space_group": "P2_1/m", "property": "orbital make-up of the electronic states", "method": {"name": "r²SCAN, with Löwdin's projections of the states", "program": "our DFT code", "known_error": "In our tests on 61 crystals, our DFT code and VASP agreed within 0.05 eV on a centre and 1 point on a share nine times in ten, but another choice of orbitals often changes a share by 10 to 60% of itself, and typically moves a centre by 0.1 eV, or by 0.3 for an early metal's d and 0.7 for a metal's p."}, "notes": ["Our DFT code projects the states on free atoms' orbitals, made orthogonal by Löwdin's method, and our own script averages over energy, so counts and shares are approximate.", "A shell's centre is the mean energy of the middle 80% of its filled states, over all its element's atoms, and its marks are the means around their 10% and 90% points. Its count includes its share of the bonds, so a formally empty shell has one too.", "Energies are from the Fermi level, and states are counted down to −12 eV, or −17 for Sn 5s and Sn 5p. A shell may have gaps between its marks, so its centre is a mean and needn't be a level. Weight in a distant band can pull a mark far out, and the centre too.", "Densities of states are of both spins, and are converged to about 5%, except beside narrow peaks and in dips. Those at the Fermi level are averaged over about 0.1 eV, so beside a steep edge they take in its tail.", "The rest of the states lies in shells that aren't named, such as most elements' outer s, or in no orbital, as between the atoms. Most metals' empty p shells aren't projected on, so their neighbours' counts and shares take in part of that weight.", "The empty d shell of Ca is projected on for the shares, and not for the counts.", "The d shell of Ca is wide enough to take in part of the neighbours' states, so its weight at the Fermi level can be too high.", "These states are calculated without spin–orbit coupling, which would split Pt 5d and Sn 5p."], "caution": "The crystal's structure or ground state is in some doubt; see the notes after the results.", "values": {"filled_shells": {"Pt 5d": {"electrons_per_atom": 9.4, "centre_eV": -2.88, "lower_mark_eV": -3.7, "upper_mark_eV": -1.8}, "Sn 5s": {"electrons_per_atom": 1.6, "centre_eV": -7.44, "lower_mark_eV": -8.3, "upper_mark_eV": -2.9}, "Sn 5p": {"electrons_per_atom": 3.8, "centre_eV": -1.99, "lower_mark_eV": -4.2, "upper_mark_eV": -0.3}}, "states_at_the_fermi_level_per_eV_per_atom": 0.36, "mean_states_per_eV_per_atom_in_ranges_from_the_fermi_level": {"−1.5 to 0 eV": 0.55, "−0.3 to 0 eV": 0.65, "0 to 0.3 eV": 0.28, "0 to 1.5 eV": 0.51}, "shares_at_the_fermi_level_percent": {"Sn 5p": 42, "Ca 3d": 28, "Pt 5d": 14, "Sn 5s": 1, "the rest": 16}, "states_at_the_fermi_level_per_eV_per_atom_of_its_element": {"Ca 3d": 0.2, "Pt 5d": 0.21, "Sn 5s": 0.008, "Sn 5p": 0.59}}, "structure": {"cell": {"a": 5.637, "b": 4.75, "c": 8.399, "beta": 103.89}, "sites": [["Ca", "2e", 0.1994, 0.25, 0.4373], ["Ca", "2e", 0.7328, 0.25, 0.9192], ["Pt", "2e", 0.1746, 0.25, 0.7812], ["Sn", "2e", 0.6468, 0.25, 0.2729]], "relaxed_in": "r²SCAN", "starting_structure": "a guess, made by putting other elements into a known structure and scaling its cell"}, "ground_state": {"method": "r²SCAN", "program": "our DFT code", "energy_above_hull_meV_per_atom": 112, "magnetic_order": "none"}, "notes_on_the_results": {"notes": ["Within 1.5 eV of the Fermi level the density of states, per eV and atom and averaged over about 0.1 eV, is highest (0.88) at −0.30 eV. It stays above half of that from −0.83 to −0.08 eV. Within 1.5 eV of the Fermi level it is lowest (0.27) at +0.15 eV.", "The remaining notes are on the crystal's structure and ground state.", "Started from a learned potential's guess instead, DFT relaxes the crystal into another form, with space group P2_1/m and 26.88 Å³ per atom, which is 6 meV per atom lower, and which the energy above the hull doesn't count."]}, "run_times": {"this_property": ["Our DFT code, r²SCAN single point with density of states, 2 runs (8 atoms, 280 k-points, 1,344-point k-mesh for the density of states): 26 to 32 s each on 16 vCPUs (AMD EPYC).", "Of these, the runs added for the analysis of the shells (methods run: r²SCAN) used 8.5 vCPU-minutes.", "Of these, the runs added for the analysis of the Fermi level (methods run: r²SCAN) used 6.9 vCPU-minutes.", "A calculation may also rest on runs that weren't added for it."]}}